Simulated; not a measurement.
{"subject": "A substitution in water: the Ge–O bond of GeH(GeH₃)₂–OH, attacked in water by OH⁻, with 3 further water molecules", "context": "The cluster is a free molecule that stands for one site of germanium, with no lattice to hold it. The etchant is met in TMAH, KOH and ammonia baths. Clusters and etchants are crossed systematically, so this needn't be a workable etch, and one step's rate isn't a film's etch rate.", "cluster_smiles": "[GeH3][GeH:1]([GeH3])[OH:2]", "etchant_smiles": "[OH-:3]", "numbered_atoms": "1 is the centre, 2 leaves it, and 3 or an atom like it attacks. Protons on N, O, S and halogens are free to move, so the names are of the starting forms.", "total_charge": -1, "method": {"search": "A learned potential (OrbMol-v2), with a correction for the solvent that we fitted to DFT, searched at random for the complexes, intermediates and saddles, with protons passing directly or by way of the other molecules. It kept only paths on which the named etchant breaks the named bond, though a water may bind the centre too, and which leave the cluster's other bonds whole. So an attack by another of the molecules, on another bond or on a capping group may be faster. Most of that search ran on a quicker network that we taught to copy the potential, which then refined the lowest. All structures are closed shells, so no path by way of radicals, or of the solid's own electrons and holes, was searched.", "structures_and_vibrations": "B3LYP-D4 in PySCF, in a C-PCM continuum of water with SMD's radii (but at least 2 Å for metals), then converged the lowest candidates, followed each saddle downhill to both its ends by relaxations in short steps, and gave the vibrations, by differences of its forces. Its basis is def2-SVP on H to F, and def2-TZVP on heavier atoms without the main groups' f functions, with diffuse functions on N, chalcogens and halogens. Every structure, vibration and energy here is from DFT or beyond. ", "energies": "Final energies are single points by PySCF, in the def2-TZVPD basis with density fitting, in SMD's continuum of water at 25 °C, with SMD18's radii for Br and I and at least 2 Å for each metal. Elements past Kr have def2's scalar-relativistic core potentials, and there is no other relativity, no spin–orbit coupling and no counterpoise correction. The second continuum is C-PCM, with 1.2 times the van der Waals radii (1.32 Å for H, and at least 2.4 Å for metals) and no surface tensions. The values in a vacuum are on the same structures. There most ions with two or more negative charges don't bind their last electrons, which only the basis holds in.", "charges_and_bond_orders": "Charges, Wiberg's bond orders (both in intrinsic atomic orbitals) and frontier levels are ωB97M-V's in SMD. Atoms are numbered by their lines in that point's own structure, and angles are in degrees.", "free_energies": "A free energy adds to each method's energy the zero-point and thermal terms of a rigid rotor and harmonic oscillator, with Grimme's free-rotor entropy for soft modes, at 1 mol/L. Each state is the lowest arrangement that was found for it, with no symmetry number or entropy of conformers, so values are for one bond. Changes of conformer and of hydrogen bonds, the moves of protons away from an intermediate's centre or within the reactants' and products' complexes, and a metal's uptake of water are all taken to be fast.", "barriers_and_rates": "The barrier is the largest rise in free energy along the path, from the separate reactants, their complex, or any intermediate that is reached before that rise's top. B3LYP-D4, with estimated thermal terms, judges which minima off the path are so reached. But where such a minimum seemed deep enough to raise the barrier, and its way in lay within about 30 kJ/mol of that top, ωB97M-V at 25 °C settles it for all methods. Every method's barrier is along the path that is lowest by ωB97M-V, which needn't be its own lowest. Rates are Eyring's, with no tunnelling or recrossing. The continuum is that of pure water at 25 °C at every temperature, which is a rough stand-in for a hot or concentrated bath, and its own entropy is counted in the energy. Bringing molecules together costs a gas's entropy here, so a barrier from the separate reactants probably grows too fast with temperature, by roughly 15 kJ/mol in 100 K, and these rates give no reliable activation energy."}, "known_errors": "These calculations missed their check against measurements, in every method. On 31 measured rates of molecules in water, ωB97M-V's barriers are 13 kJ/mol (17%) off on average, which is over a hundredfold in rate. It orders 49 of 53 clearly different pairs of molecules' rates rightly, but its differences are about as far off as the measured ones are large. Against 19 etch rates of Si, Ge and their compounds, each taken as one site's barrier, it's 27 kJ/mol (30%) off, and orders only 16 of 21 clear pairs rightly, so it doesn't predict selectivities. Its 22 activation energies are 30 kJ/mol (51%) too low on average. No molecule tested an oxidation, fluoride's attack on Si, or any bond of Si or Ge but Si–O, and nothing tested HfO₂, ZrO₂, a low-k film or any III–V compound but AlN. Water's own path also runs in such a bath, so a barrier above water's doesn't mean that this etchant slows the step. In our own tests, three new searches in place of the one, with an earlier and less thorough way of following them up, moved 102 barriers by 4 kJ/mol (6%) on average, 13 of them by over 10, and by at most 26. Converging and vibrating the structures again in a triple-zeta basis on every atom moved 21 smaller cases' barriers by 1.2 kJ/mol (1.4%) on average, and by at most 4. The forces leave out the grid's response. Adding it, on a finer grid, moved 34 structures' free energies by 0.3 kJ/mol on average (0.4% of a typical barrier), and by at most 3.", "separate_reactants": {"about": "The zero of every level is the cluster alone at 1 mol/L, and the etchant together with its waters at 1 mol/L, each in the continuum.", "cluster": {"centre": "Ge2", "centre's_charge": 0.59, "centre's_neighbours": [{"atoms": "Ge2–O1", "group": "OH, which leaves", "length_ang": 1.845, "bond_order": 0.73, "charge": -0.89, "hydrogen_bonds_accepted": 0}, {"atoms": "Ge2–Ge3", "group": "GeH₃", "length_ang": 2.444, "bond_order": 0.96, "charge": 0.25, "angle_from_the_leaving_atom": 108}, {"atoms": "Ge2–Ge4", "group": "GeH₃", "length_ang": 2.443, "bond_order": 0.96, "charge": 0.25, "angle_from_the_leaving_atom": 108}, {"atoms": "Ge2–H6", "group": "H", "length_ang": 1.544, "bond_order": 0.95, "charge": -0.09, "angle_from_the_leaving_atom": 101}], "highest_filled_eV": -9.004, "lowest_empty_eV": 1.026}, "etchant_with_its_waters": {"molecules": "OH⁻ + 3 H₂O", "highest_filled_eV": -9.85}}, "mechanism": "associative: the centre takes a new group, and the bond breaks afterwards", "lowest_path_found": [{"point": "the reactants' complex", "molecules": "Ge₃H₇O⁻ + 4 H₂O", "free_energy_at_25_C_kJ_per_mol": {"ωB97M-V": 16.0, "PBE0-D3(BJ)": 11.0, "r²SCAN-D4": 7.6, "LC-ωPBE-D3(BJ)": 17.0, "ωB97M-V in C-PCM": 11.4}, "energy_without_thermal_terms_by_ωB97M-V_kJ_per_mol": -49.9, "centre": "Ge2", "centre's_charge": 0.58, "centre's_neighbours": [{"atoms": "Ge2–O4", "group": "O, which leaves", "length_ang": 1.785, "bond_order": 0.87, "charge": -0.96, "hydrogen_bonds_accepted": 3}, {"atoms": "Ge2–Ge1", "group": "GeH₃", "length_ang": 2.449, "bond_order": 0.94, "charge": 0.22, "angle_from_the_leaving_atom": 109}, {"atoms": "Ge2–Ge3", "group": "GeH₃", "length_ang": 2.449, "bond_order": 0.94, "charge": 0.22, "angle_from_the_leaving_atom": 109}, {"atoms": "Ge2–H12", "group": "H", "length_ang": 1.557, "bond_order": 0.91, "charge": -0.12, "angle_from_the_leaving_atom": 109}], "imaginary_modes_counted_as_real_per_cm": ["13i"]}, {"point": "saddle 1", "what": "Between the two ends of its descents, Ge2–O5 forms and H21 moves from O5 to O7.", "unstable_mode_per_cm": "633i", "that_mode_mostly_changes": ["O7–H21", "O5–H21"], "free_energy_at_25_C_kJ_per_mol": {"ωB97M-V": 36.5, "PBE0-D3(BJ)": 38.8, "r²SCAN-D4": 32.8, "LC-ωPBE-D3(BJ)": 39.9, "ωB97M-V in C-PCM": 34.0}, "energy_without_thermal_terms_by_ωB97M-V_kJ_per_mol": -21.2, "centre": "Ge2", "centre's_charge": 0.57, "centre's_neighbours": [{"atoms": "Ge2–O4", "group": "OH, which leaves", "length_ang": 1.874, "bond_order": 0.66, "charge": -0.92, "hydrogen_bonds_accepted": 0}, {"atoms": "Ge2–Ge1", "group": "GeH₃", "length_ang": 2.438, "bond_order": 0.96, "charge": 0.25, "angle_from_the_leaving_atom": 105}, {"atoms": "Ge2–Ge3", "group": "GeH₃", "length_ang": 2.438, "bond_order": 0.96, "charge": 0.25, "angle_from_the_leaving_atom": 105}, {"atoms": "Ge2–O5", "group": "OH₂", "length_ang": 2.757, "bond_order": 0.1, "charge": -0.83, "hydrogen_bonds_accepted": 1, "angle_from_the_leaving_atom": 171}, {"atoms": "Ge2–H12", "group": "H", "length_ang": 1.537, "bond_order": 0.94, "charge": -0.09, "angle_from_the_leaving_atom": 98}], "other_changing_bonds": [{"atoms": "O5–H21", "length_ang": 1.155, "bond_order": 0.49}, {"atoms": "O7–H21", "length_ang": 1.279, "bond_order": 0.38}]}, {"point": "intermediate 1", "what": "an adduct", "molecules": "Ge₃H₉O₂⁻ + 3 H₂O", "free_energy_at_25_C_kJ_per_mol": {"ωB97M-V": 32.8, "PBE0-D3(BJ)": 38.2, "r²SCAN-D4": 31.3, "LC-ωPBE-D3(BJ)": 40.1, "ωB97M-V in C-PCM": 23.3}, "energy_without_thermal_terms_by_ωB97M-V_kJ_per_mol": -38.2, "centre": "Ge2", "centre's_charge": 0.59, "centre's_neighbours": [{"atoms": "Ge2–O4", "group": "OH, which leaves", "length_ang": 2.065, "bond_order": 0.42, "charge": -0.93, "hydrogen_bonds_accepted": 1}, {"atoms": "Ge2–Ge1", "group": "GeH₃", "length_ang": 2.438, "bond_order": 0.95, "charge": 0.24, "angle_from_the_leaving_atom": 93}, {"atoms": "Ge2–Ge3", "group": "GeH₃", "length_ang": 2.444, "bond_order": 0.95, "charge": 0.22, "angle_from_the_leaving_atom": 92}, {"atoms": "Ge2–O5", "group": "OH", "length_ang": 2.066, "bond_order": 0.42, "charge": -0.93, "hydrogen_bonds_accepted": 1, "angle_from_the_leaving_atom": 170}, {"atoms": "Ge2–H12", "group": "H", "length_ang": 1.54, "bond_order": 0.92, "charge": -0.11, "angle_from_the_leaving_atom": 85}]}, {"point": "saddle 2", "what": "Between the two ends of its descents, Ge2–O4 breaks and H23 moves from O8 to O4.", "unstable_mode_per_cm": "852i", "that_mode_mostly_changes": ["O8–H23", "O4–H23"], "free_energy_at_25_C_kJ_per_mol": {"ωB97M-V": 36.5, "PBE0-D3(BJ)": 38.4, "r²SCAN-D4": 31.5, "LC-ωPBE-D3(BJ)": 40.3, "ωB97M-V in C-PCM": 32.9}, "energy_without_thermal_terms_by_ωB97M-V_kJ_per_mol": -20.1, "centre": "Ge2", "centre's_charge": 0.57, "centre's_neighbours": [{"atoms": "Ge2–O4", "group": "OH₂, which leaves", "length_ang": 2.731, "bond_order": 0.11, "charge": -0.85, "hydrogen_bonds_accepted": 1}, {"atoms": "Ge2–Ge1", "group": "GeH₃", "length_ang": 2.439, "bond_order": 0.96, "charge": 0.25, "angle_from_the_leaving_atom": 79}, {"atoms": "Ge2–Ge3", "group": "GeH₃", "length_ang": 2.438, "bond_order": 0.96, "charge": 0.25, "angle_from_the_leaving_atom": 79}, {"atoms": "Ge2–O6", "group": "OH", "length_ang": 1.879, "bond_order": 0.65, "charge": -0.93, "hydrogen_bonds_accepted": 0, "angle_from_the_leaving_atom": 174}, {"atoms": "Ge2–H12", "group": "H", "length_ang": 1.539, "bond_order": 0.94, "charge": -0.09, "angle_from_the_leaving_atom": 76}], "other_changing_bonds": [{"atoms": "O4–H23", "length_ang": 1.193, "bond_order": 0.46}, {"atoms": "O8–H23", "length_ang": 1.236, "bond_order": 0.42}]}, {"point": "the products' complex", "molecules": "Ge₃H₇O⁻ + 4 H₂O", "free_energy_at_25_C_kJ_per_mol": {"ωB97M-V": 17.5, "PBE0-D3(BJ)": 12.6, "r²SCAN-D4": 9.2, "LC-ωPBE-D3(BJ)": 18.7, "ωB97M-V in C-PCM": 12.8}, "energy_without_thermal_terms_by_ωB97M-V_kJ_per_mol": -49.7, "centre": "Ge2", "centre's_charge": 0.58, "centre's_neighbours": [{"atoms": "Ge2–O4", "group": "OH₂, which leaves", "length_ang": 3.682, "bond_order": 0, "charge": -0.83, "hydrogen_bonds_accepted": 1}, {"atoms": "Ge2–Ge1", "group": "GeH₃", "length_ang": 2.449, "bond_order": 0.94, "charge": 0.21}, {"atoms": "Ge2–Ge3", "group": "GeH₃", "length_ang": 2.449, "bond_order": 0.94, "charge": 0.22}, {"atoms": "Ge2–O5", "group": "O", "length_ang": 1.785, "bond_order": 0.87, "charge": -0.96, "hydrogen_bonds_accepted": 3}, {"atoms": "Ge2–H12", "group": "H", "length_ang": 1.557, "bond_order": 0.91, "charge": -0.12}]}], "barrier": {"at_25_C_kJ_per_mol": {"ωB97M-V": 36.5, "PBE0-D3(BJ)": 38.8, "r²SCAN-D4": 32.8, "LC-ωPBE-D3(BJ)": 40.3, "ωB97M-V in C-PCM": 34.0}, "range_over_the_methods_kJ_per_mol": 7.5, "that_range_as_percent_of_ωB97M-V's_barrier": 21, "by_ωB97M-V_it_runs": "from the separate reactants to saddle 1", "its_parts_by_ωB97M-V_kJ_per_mol": {"energy_in_a_vacuum": -59.7, "the_continuum": 38.5, "zero_point_energy": 1.9, "thermal_enthalpy": -1.4, "minus_T_times_entropy": 57.2}, "the_same_rise_by_the_structures'_B3LYP-D4_kJ_per_mol": 42.5}, "rates": [{"celsius": 25, "barrier_by_ωB97M-V_kJ_per_mol": 36.5, "log10_of_the_rate_per_second_with_1_mol_per_L_of_etchant": {"ωB97M-V": 6.4, "PBE0-D3(BJ)": 6.0, "r²SCAN-D4": 7.0, "LC-ωPBE-D3(BJ)": 5.7, "ωB97M-V in C-PCM": 6.8}, "log10_of_the_dilute_rate_constant_from_the_separate_reactants_by_ωB97M-V_L_per_mol_s": 6.4}, {"celsius": 80, "barrier_by_ωB97M-V_kJ_per_mol": 47.0, "log10_of_the_rate_per_second_with_1_mol_per_L_of_etchant": {"ωB97M-V": 5.9, "PBE0-D3(BJ)": 5.6, "r²SCAN-D4": 6.5, "LC-ωPBE-D3(BJ)": 5.4, "ωB97M-V in C-PCM": 6.3}}], "starts_in_the_search": 10345, "series": ["Ge–OH, with H or GeH₃ on the centre, in which what changes is the number of GeH₃ groups on the centre", "GeH(GeH₃)₂–OH with each etchant"], "structures_ang": {"the separate cluster": ["O 2.057 -0.289 0.924", "Ge 0.764 0.193 -0.300", "Ge -0.419 -1.825 -1.007", "Ge -0.672 1.883 0.724", "H 1.656 -0.690 1.712", "H 1.636 0.779 -1.431", "H -1.472 -1.474 -2.078", "H 0.562 -2.861 -1.594", "H -1.140 -2.458 0.201", "H -1.389 1.284 1.951", "H 0.155 3.101 1.184", "H -1.737 2.357 -0.285"], "the reactants' complex": ["Ge 2.628 1.099 -0.524", "Ge 1.160 -0.456 0.670", "Ge 0.782 -2.479 -0.658", "O -0.403 0.344 0.989", "O -1.100 1.773 -1.083", "O -2.911 -0.275 -1.715", "O -0.332 2.185 2.840", "O -2.423 -1.288 0.855", "H 4.024 0.493 -0.791", "H 2.831 2.411 0.270", "H 2.016 1.481 -1.892", "H 1.820 -0.844 2.025", "H -0.175 -3.462 0.058", "H 2.102 -3.234 -0.939", "H 0.146 -2.126 -2.020", "H -0.802 1.234 -0.272", "H -0.318 1.810 -1.653", "H -2.817 -0.732 -0.848", "H -2.291 0.483 -1.624", "H -0.345 1.474 2.118", "H 0.071 2.957 2.417", "H -1.618 -0.669 0.943", "H -2.045 -2.180 0.832"], "saddle 1": ["Ge 1.791 -0.357 -1.985", "Ge 0.186 1.116 -0.889", "Ge 0.999 2.275 1.096", "O -0.165 2.463 -2.143", "O 0.302 -0.966 0.915", "O -0.916 -2.752 -0.610", "O -1.456 -0.419 2.504", "O -3.152 -1.533 0.738", "H 2.518 0.411 -3.113", "H 2.856 -0.867 -0.993", "H 1.098 -1.581 -2.622", "H -1.242 0.558 -0.778", "H -0.091 2.373 2.184", "H 2.219 1.549 1.698", "H 1.433 3.714 0.729", "H 0.642 2.957 -2.356", "H 1.140 -1.127 1.370", "H -0.722 -2.498 -1.525", "H -0.374 -2.118 -0.054", "H -1.493 0.548 2.547", "H -0.495 -0.689 1.705", "H -2.500 -1.986 0.165", "H -2.578 -1.071 1.416"], "intermediate 1": ["Ge 2.421 -0.982 -2.045", "Ge 0.481 -0.429 -0.676", "Ge 0.790 1.222 1.099", "O -0.180 1.008 -2.004", "O 0.820 -1.996 0.627", "O -2.354 1.838 -0.770", "O -1.191 -1.686 2.301", "O -3.197 -0.205 0.984", "H 2.072 -2.024 -3.135", "H 2.981 0.264 -2.773", "H 3.571 -1.579 -1.198", "H -0.871 -1.114 -0.944", "H 1.883 0.767 2.097", "H 1.232 2.589 0.522", "H -0.492 1.476 1.924", "H 0.474 1.716 -2.102", "H 1.674 -1.896 1.074", "H -2.091 2.582 -0.207", "H -1.510 1.574 -1.259", "H -0.873 -1.105 3.007", "H -0.391 -1.820 1.699", "H -2.436 -0.677 1.389", "H -2.814 0.476 0.387"], "saddle 2": ["Ge -1.852 -0.766 -0.471", "Ge -1.237 0.256 1.656", "Ge 0.833 -0.529 2.678", "O 0.631 1.330 -0.022", "O 0.108 2.157 -2.553", "O -2.590 -0.286 2.843", "O 1.043 -0.448 -3.308", "O 2.197 -0.277 -0.948", "H -0.694 -1.611 -1.036", "H -3.063 -1.705 -0.260", "H -2.246 0.287 -1.527", "H -1.484 1.772 1.758", "H 1.523 -1.572 1.775", "H 1.826 0.626 2.924", "H 0.539 -1.204 4.038", "H 2.142 -1.080 -0.410", "H 0.378 1.318 -2.980", "H -2.611 -1.252 2.922", "H 0.262 1.960 -1.590", "H 1.125 1.947 0.535", "H 1.495 -0.453 -2.402", "H 0.259 -1.005 -3.189", "H 1.418 0.533 -0.434"], "the products' complex": ["Ge 1.070 -1.965 -1.385", "Ge 1.366 -0.077 0.146", "Ge 1.955 1.951 -1.094", "O -1.678 -1.907 1.115", "O -0.148 0.197 1.051", "O -3.114 -0.733 -0.989", "O -1.785 1.659 -0.358", "O 0.096 1.362 3.372", "H 0.673 -3.257 -0.631", "H -0.047 -1.667 -2.409", "H 2.363 -2.266 -2.177", "H 2.506 -0.405 1.155", "H 3.267 1.777 -1.894", "H 0.840 2.312 -2.103", "H 2.136 3.164 -0.153", "H -1.130 -2.651 0.824", "H -1.048 -1.105 1.115", "H -2.709 0.157 -0.877", "H -2.669 -1.260 -0.286", "H -1.125 1.115 0.198", "H -1.251 2.025 -1.079", "H 0.021 0.892 2.475", "H 0.410 0.680 3.983"]}, "run_times": ["search by a learned potential (OrbMol-v2) plus a model of solvation, 3 runs (11 to 23 atoms): 18 to 1,039 s each on 16 vCPUs (AMD EPYC).", "convergence of saddles, with the descents to their ends, by B3LYP-D4 in C-PCM water, in PySCF, 2 runs (23 atoms): 530 to 623 s each on 8 vCPUs (Intel Xeon).", "relaxation of the lowest candidates by B3LYP-D4 in C-PCM water, in PySCF, 3 runs (23 atoms): 497 to 711 s each on 8 vCPUs (AMD EPYC, Intel Xeon).", "vibrations by B3LYP-D4 in C-PCM water, in PySCF, 6 runs (12 to 23 atoms): 214 to 1,087 s each on 16 vCPUs (AMD EPYC, Intel Xeon).", "relaxation of the lowest candidates by B3LYP-D4 in C-PCM water, in PySCF, 3 runs (3 to 12 atoms): 17 to 108 s each on 4 vCPUs (AMD EPYC).", "vibrations by B3LYP-D4 in C-PCM water, in PySCF, 2 runs (3 to 11 atoms): 7 to 101 s each on 4 vCPUs (AMD EPYC).", "search by a learned potential (OrbMol-v2) plus a model of solvation (3 atoms): 10 s on 4 vCPUs (AMD EPYC).", "def2-TZVPD single points in PySCF, in four functionals in SMD water, and in ωB97M-V also in C-PCM and a vacuum, 8 runs (3 to 23 atoms): 18 to 976 s each on 4 vCPUs (AMD EPYC, Intel Xeon)."]}